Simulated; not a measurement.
{"formula": "Ca2Cu7Ga3", "space_group": "P2/m", "property": "Bader charges", "method": {"name": "r²SCAN, with Bader's analysis of the density", "program": "our DFT code", "known_error": "In our tests on over 100 crystals, our DFT code's and VASP's mean charges of an element differed by 0.01 e in the median, and by about 0.3 e at most, in perchlorates, where our DFT code's match a calculation with all the electrons."}, "notes": ["Sites are numbered by element in the order of the structure's list, and are given only where an element's atoms differ by 0.05 e or more.", "A Bader charge is not an oxidation state: in a salt it's usually smaller, and in an alloy it also counts how the atoms share the space.", "Our own script averages the atoms' charges, and gives any maximum of the density on a bond between two like atoms of a non-metal or metalloid to those atoms.", "Electrons between the atoms, as in an electride, count as an atom's unless the density has a maximum there."], "values": {"mean_charges_e": {"Ca": 1.39, "Cu": -0.32, "Ga": -0.17}, "charges_of_unlike_sites_e": {"Cu1": -0.3, "Cu2": -0.29, "Cu3": -0.33, "Cu4": -0.35, "Cu5": -0.32}, "mean_basin_volumes_Å3": {"Ca": 13.3, "Cu": 15.3, "Ga": 17.6}}, "structure": {"cell": {"a": 5.162, "b": 4.066, "c": 8.887, "beta": 90.52}, "sites": [["Ca", "2m", 0.2487, 0, 0.2478], ["Cu", "1b", 0, 0.5, 0], ["Cu", "1e", 0.5, 0.5, 0], ["Cu", "1f", 0, 0.5, 0.5], ["Cu", "2m", 0.2486, 0, 0.5835], ["Cu", "2m", 0.2513, 0, 0.9177], ["Ga", "1h", 0.5, 0.5, 0.5], ["Ga", "2n", 0.2397, 0.5, 0.7553]], "relaxed_in": "r²SCAN", "starting_structure": "a guess, made by putting other elements into another crystal's structure, and relaxing or resizing it with learned potentials"}, "ground_state": {"method": "r²SCAN", "program": "our DFT code", "energy_above_hull_meV_per_atom": 0, "magnetic_order": "none"}, "run_times": {"this_property": ["Our DFT code, r²SCAN single point with Bader charges (12 atoms, 448 k-points): 26 s on 16 vCPUs (AMD EPYC)."]}}